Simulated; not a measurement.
{"material": "amorphous Si₇₉La₂₁ oxynitride with 18% N", "family": "silicate, aluminate and oxynitride glasses", "design": {"Al": 0, "Mg": 0, "Sr": 0, "La": 21, "Y": 0, "Sc": 0, "Ta": 0, "Ti": 0, "nitrogen": 18}, "nominal_atomic_percent": {"Si": 28.85, "La": 7.67, "O": 52.06, "N": 11.43}, "method": "One small cell of this glass, which a learned potential quenched from the melt. r²SCAN in the DFT code relaxed the atoms without spin, in a cell whose volume the potential had set, and HSE06 was run on the result. A gap lies between a cell's highest filled and lowest empty levels at Γ, so tail and defect states count. The formation energy is from the elements' crystals and O₂ and N₂ molecules, with no correction. The quench is many orders of magnitude faster than any real melt's, and the glass has no hydrogen or pores, so a deposited film may be denser or lighter. This composition may crystallise, unmix or lose nitrogen when it is really melted.", "check_against_measurements": "None of these values has been checked against measurements.", "atoms_in_the_cell": {"La": 7, "N": 9, "O": 43, "Si": 23}, "shows_crystalline_order": false, "formation_energy_ev_per_atom": -2.734, "r2scan_gap_ev": 2.621, "hse06_gap_ev": 4.182, "relaxation": {"converged": true, "steps": 8, "energy_change_ev": -0.102, "largest_force_left_ev_per_angstrom": 0.039}, "structure_from_the_learned_potential": {"cubic_cell_side_angstrom": 10.532, "positions_angstrom": {"La": [[7.826, 10.048, 1.362], [3.356, 6.853, 7.645], [2.58, 3.839, 4.466], [4.509, 5.651, 1.414], [4.412, 10.44, 5.296], [6.693, 5.932, 5.126], [7.187, 6.62, 8.685]], "N": [[1.154, 7.743, 4.045], [5.402, 5.806, 7.25], [9.016, 0.389, 10.001], [7.933, 1.97, 7.74], [9.399, 3.282, 9.181], [0.401, 0.574, 4.834], [6.347, 2.453, 2.623], [0.28, 0.185, 7.726], [0.171, 3.806, 3.586]], "O": [[1.399, 9.481, 1.867], [6.572, 1.786, 5.299], [0.057, 7.41, 1.558], [5.124, 7.984, 9.057], [8.003, 4.835, 7.32], [4.325, 1.435, 1.2], [5.728, 0.246, 7.087], [9.039, 5.519, 2.06], [10.285, 7.863, 6.366], [1.271, 4.41, 8.995], [3.862, 3.721, 2.37], [9.92, 3.439, 6.301], [8.699, 3.067, 1.717], [3.925, 1.684, 3.868], [8.854, 8.91, 8.23], [3.685, 8.605, 3.106], [3.559, 7.972, 5.552], [8.077, 3.72, 4.43], [3.579, 5.28, 9.775], [6.47, 4.544, 0.779], [3.217, 6.039, 3.533], [7.148, 2.061, 10.511], [6.119, 9.768, 3.276], [8.584, 9.758, 5.54], [9.622, 5.813, 4.989], [1.614, 5.932, 5.948], [0.426, 4.048, 0.887], [4.477, 0.03, 9.66], [8.456, 1.058, 3.622], [2.935, 8.542, 10.383], [9.603, 9.376, 3.114], [3.303, 2.588, 9.561], [9.694, 5.857, 10.033], [7.599, 7.543, 6.508], [0.42, 9.083, 9.895], [2.096, 0.542, 0.005], [5.851, 7.076, 3.018], [5.499, 2.895, 7.447], [2.593, 0.916, 6.341], [3.274, 4.173, 7.433], [4.834, 4.24, 5.242], [8.125, 7.716, 0.592], [5.328, 8.797, 1.009]], "Si": [[4.859, 4.257, 6.876], [4.611, 2.286, 2.55], [2.892, 7.51, 4.118], [1.031, 0.547, 6.355], [6.459, 1.656, 6.966], [3.551, 1.206, 10.346], [9.303, 6.666, 0.918], [9.955, 9.997, 8.921], [1.666, 9.535, 0.267], [5.279, 8.554, 2.669], [9.48, 10.517, 4.393], [8.844, 8.582, 6.629], [0.408, 6.796, 5.327], [0.429, 8.494, 2.701], [7.379, 2.254, 3.984], [4.502, 9.002, 10.117], [8.816, 3.461, 7.55], [9.664, 4.152, 4.844], [9.901, 4.099, 2.135], [8.415, 1.839, 9.421], [10.463, 4.373, 9.902], [7.136, 3.154, 1.214], [2.856, 4.039, 9.033]]}}, "structure_relaxed_by_dft": {"cubic_cell_side_angstrom": 10.532, "positions_angstrom": {"La": [[7.849, 10.049, 1.345], [3.336, 6.849, 7.639], [2.581, 3.851, 4.446], [4.502, 5.642, 1.419], [4.444, 10.424, 5.307], [6.703, 5.917, 5.103], [7.184, 6.661, 8.664]], "N": [[1.155, 7.733, 4.026], [5.396, 5.813, 7.252], [8.987, 0.394, 9.97], [7.936, 1.997, 7.733], [9.376, 3.306, 9.194], [0.43, 0.599, 4.853], [6.341, 2.462, 2.635], [0.306, 0.177, 7.733], [0.16, 3.816, 3.598]], "O": [[1.409, 9.512, 1.875], [6.55, 1.787, 5.308], [10.531, 7.488, 1.565], [5.074, 7.986, 9.024], [7.982, 4.854, 7.325], [4.317, 1.402, 1.241], [5.767, 0.238, 7.123], [9.065, 5.513, 2.015], [10.271, 7.866, 6.313], [1.283, 4.356, 9.001], [3.857, 3.704, 2.356], [9.918, 3.471, 6.31], [8.693, 3.064, 1.73], [3.924, 1.696, 3.895], [8.869, 8.885, 8.222], [3.699, 8.569, 3.1], [3.533, 7.959, 5.547], [8.066, 3.716, 4.444], [3.56, 5.278, 9.787], [6.465, 4.554, 0.816], [3.205, 6.019, 3.518], [7.139, 2.09, 10.512], [6.119, 9.762, 3.208], [8.604, 9.802, 5.563], [9.574, 5.821, 4.967], [1.578, 5.899, 5.906], [0.426, 4.011, 0.892], [4.505, 0.022, 9.701], [8.465, 1.081, 3.65], [2.915, 8.564, 10.389], [9.61, 9.412, 3.137], [3.363, 2.59, 9.581], [9.759, 5.873, 10.031], [7.585, 7.581, 6.474], [0.392, 9.102, 9.924], [2.1, 0.554, 10.523], [5.861, 7.059, 3.024], [5.499, 2.895, 7.448], [2.648, 0.784, 6.378], [3.276, 4.179, 7.431], [4.845, 4.248, 5.248], [8.103, 7.68, 0.536], [5.323, 8.701, 0.985]], "Si": [[4.865, 4.256, 6.875], [4.609, 2.275, 2.573], [2.892, 7.492, 4.109], [1.072, 0.513, 6.362], [6.462, 1.655, 6.976], [3.57, 1.197, 10.363], [9.308, 6.675, 0.897], [9.956, 10.003, 8.905], [1.653, 9.559, 0.273], [5.283, 8.527, 2.656], [9.503, 0.026, 4.42], [8.845, 8.596, 6.611], [0.384, 6.782, 5.296], [0.433, 8.535, 2.715], [7.364, 2.252, 4.002], [4.487, 8.986, 10.118], [8.809, 3.492, 7.554], [9.649, 4.157, 4.849], [9.908, 4.088, 2.144], [8.394, 1.86, 9.413], [10.476, 4.36, 9.912], [7.133, 3.16, 1.233], [2.874, 4.028, 9.038]]}}, "run_times": ["a learned potential's quench at 7 K/ps in LAMMPS, 4 melts to a run, 4 runs (397 to 400 atoms): 2,753 to 5,199 s each on 4 vCPUs (AMD EPYC, Intel Xeon).", "a learned potential's quench of 6 small cells in LAMMPS (82 atoms): 166 s on 4 vCPUs (Intel Xeon).", "r²SCAN relaxation, 6 runs (80 to 82 atoms): 24 to 63 s each on 16 vCPUs (AMD EPYC, Intel Xeon).", "r²SCAN single point, 6 runs (80 to 82 atoms): 7 to 21 s each on 16 vCPUs (AMD EPYC, Intel Xeon).", "HSE06 single point, 6 runs (80 to 82 atoms): 15 to 36 s each on 16 vCPUs (AMD EPYC, Intel Xeon)."]}